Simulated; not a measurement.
{"formula": "Fr2Hg2F7", "space_group": "C2/m", "property": "plasma frequency and Fermi velocity", "method": {"name": "r²SCAN", "program": "The DFT code and BoltzTraP2 26.3.1", "known_error": "In our tests on 28 metals, its plasma frequencies missed the measured ones by 13% in the median and were mostly too high, most of all in the magnets Fe and FeSn, at 1.7 and 2.6 times the measured."}, "notes": ["BoltzTraP2 interpolated the bands from 1322 irreducible k-points. The sums over the Fermi surface are at 300 K, without spin–orbit coupling. The plasma frequency is Drude's, unscreened. All electrons are taken to have one mean free path λ, which isn't calculated. Correlations that make electrons heavier are left out.", "The remaining notes are on the crystal's structure and ground state.", "Nearly all the compounds of Fr from which the hull is built are copies of like elements' compounds, so a missing competing phase is likelier than usual."], "caution": "Some of these results are doubtful; see the notes after them.", "values": {"plasma_frequency_eV": 1.73, "rms_fermi_velocity_1e5_m_per_s": 2.93, "resistivity_times_mean_free_path_1e-16_ohm_m2": 48.5, "lowest_plasma_frequency_eV": 0.17, "highest_plasma_frequency_eV": 2.98, "resistivity_times_mean_free_path_along_best_axis_1e-16_ohm_m2": 16.4, "resistivity_times_mean_free_path_along_worst_axis_1e-16_ohm_m2": null}, "structure": {"cell": {"a": 15.189, "b": 4.521, "c": 7.297, "beta": 114.71}, "sites": [["Fr", "4i", 0.4105, 0, 0.6414], ["Hg", "4i", 0.1526, 0, 0.9765], ["F", "2a", 0, 0, 0], ["F", "4i", 0.089, 0, 0.6711], ["F", "4i", 0.2156, 0, 0.2834], ["F", "4i", 0.3392, 0, 0.0225]], "relaxed_in": "r²SCAN", "starting_structure": "a guess, made by putting other elements into another crystal's structure, with its cell estimated from like compounds, by learned potentials and a fit to DFT's volumes"}, "ground_state": {"method": "r²SCAN", "program": "dft", "energy_above_hull_meV_per_atom": 19, "magnetic_order": "none"}, "notes_on_the_results": {"notes": ["The plasma frequency is 2.98 eV along b, 0.30 along c and 0.17 normal to the bc plane, with a root mean square of 1.73. On their own k-mesh, these sums have 0.28 states per eV and atom at the Fermi level.", "The resistivity times λ is 16.4 × 10⁻¹⁶ Ω m² along b, 1600 along c and 5400 normal to the bc plane, with a harmonic mean of 48.5. A product of over 999 isn't given as a value, since it is only rough, and the k-mesh's noise can make it far too low.", "A plasma frequency under 0.2 eV may be mostly the k-mesh's noise.", "Its free electrons move almost only along one direction. Such a metal often opens a gap by a Peierls distortion, which needs a larger cell or less symmetry than the relaxation allows.", "The remaining notes are on the crystal's structure and ground state.", "The crystal's relaxation began in space group P-1 with 11 atoms in the primitive cell, and ended within 0.03 Å of the higher symmetry of space group C2/m.", "By the formula's charges, there are holes on its Hg or its anions, which r²SCAN may spread too far. So the real crystal may have moments or a gap, as most other salts with such holes do in our calculations."]}, "run_times": {"this_property": ["r²SCAN single point with band energies, 7 runs (11 atoms, 210 k-points): from 33 s (bands at 441 k-points) to 80 s (bands at 482 k-points) on 16 vCPUs, summing to 5.6 min.", "BoltzTraP2, band interpolation and Boltzmann transport, 3 runs (11 atoms, 2 bands): from 3 s (182 irreducible k-points) to 6 s (1,322 irreducible k-points) on 4 vCPUs (AMD EPYC), summing to 12 s.", "Together these used 91 vCPU-minutes."]}}